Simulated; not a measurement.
{"film": "amorphous In–Ga–Sn oxide (In:Ga:Sn = 4:1:1)", "defect": "an oxygen vacancy", "series": "Oxygen vacancies in amorphous In–Ga–Sn oxide (In:Ga:Sn = 4:1:1), from site to site", "method": "Plane-wave PAW DFT in our DFT code, at the one k-point (¼, ¼, ¼) and at the film's own fixed lattice. r²SCAN found the structures, with the middle of a smooth cutoff at 330 eV in the searches and then at 540 eV. HSE06, DD-PBE0 and HISS are single points at those structures, at 510 eV. DD-PBE0 has 1/ε∞ = 0.254 of exact exchange, by the film's calculated ε∞, and HISS is a double range-separated hybrid. An even number of electrons was relaxed without spin, and then tested for a lower magnetic state in r²SCAN, but in the hybrids only at saddles with a narrow gap. \"HSE06, relaxed\" is no single point, but has each structure converged again in HSE06. At each charge DFT relaxed starting structures about the site, and for a full shell that stayed there a learned potential proposed more. The lowest form at the site was taken, which needn't be the lowest in the cell. Where hops were searched, it then settled, step by step, into any lower minimum that it reaches with its electrons kept, either over less than 0.2 eV or, if that minimum is no hop away, by a way no higher than its lowest hop. Values are for the settled form unless they say otherwise. A vacancy lies at that O site of the perfect film which is left over when all O are matched to those by the least movement, so it can move while trapped electrons stay on some of the same metals. An ionised one often settles at another site, and its main level then includes that move. Annealing, which wasn't done, would let an ionised one find lower sites and the glass close up further about it, and so raise its levels. Where no other start held two electrons, some moved metals or an O by 1 to 3 Å to make room for them, and how fast such a form arises is unknown. A hop moves an O or H by over 1.5 Å to another site, or changes what an H is bonded to. It keeps any trapped electrons at every minimum and saddle on its way, and in r²SCAN has a barrier back of at least 0.15 eV. Its barrier is r²SCAN's highest saddle over the start, with no zero-point energy or correction for images. Where it has several, those within 0.1 eV of that one were tested too, and some lower ones, as where its prefactor is large. Its rate adds the waiting time over any of them that lengthens the wait by a quarter or more in some method. An untested one may still be the slowest. A rate is along that one way, and counts no time in any minimum but the start. A hop's end may fall further. A single hop may be undone, so these aren't the activation energies of diffusion. Climbing-image nudged elastic bands (NEBs) ran towards the likeliest neighbouring minima. A saddle was sought at each hump, and any that converged was relaxed down both sides, until saddles, or NEBs with no hump, joined the two ends, or a few rounds had run. The lowest hops found are given, with each sort of end in turn. Rates are from harmonic transition-state theory with quantum modes and no thermal expansion, times Skodje and Truhlar's tunnelling factor for a parabolic barrier. A prefactor is one saddle's rate divided by exp(−barrier/kT), so it includes the zero-point energy, which the barrier leaves out. Every method's rate has r²SCAN's prefactor, in which any other mode within 15 cm⁻¹ of zero counts as 15. The modes are the whole cell's, at the lower cutoff. Structures and charges are r²SCAN's. A metal counts as bonded to O and to H within 2.65 and 2.45 Å for In, 2.35 and 2.2 Å for Ga and 2.6 and 2.35 Å for Sn. A bond to O is broken or made if it passes that by 0.15 Å on both sides. Coordinates are in Å from the O, the vacant site, the H or the middle of two H.", "film's_making": "The film is modelled by 6 cubic and periodic cells of 155 atoms, with no surface and no hydrogen of their own. They're fully oxidised (In at +3, Ga at +3, Sn at +4), so no cation dopes them, and they have no carriers. A learned potential cooled each from a melt, at 30 K/ps from 1,900 to 700 K, at no pressure. Its cations began mixed at random, and cells so small can't show whether they would separate. r²SCAN relaxed the cells to zero pressure, though a cube keeps a shear stress, mostly of 1 to 2 GPa, and aged them: it put a vacancy (neutral, and +2) or a proton at each O, or a hydride beside each metal atom, relaxed, undid that and relaxed again, and kept forms that were over 0.04 eV lower with no O–O or metal–metal bond. A wider search can still find lower ones. A sputtered or ALD film isn't made so, and its structure may differ.", "known_errors": "A random sample of defects was repeated, across some tens of amorphous oxides of In or Sn with various other cations. At the same structures, 55 r²SCAN barriers differed in VASP by 0.04 eV (root mean square; 5% of their mean). Against the RPA at the same structures, 227 barriers differed by 14% of their mean in r²SCAN, 8% in HSE06, 7% in DD-PBE0 and 18% in HISS (root mean squares). On average r²SCAN's were 7% lower, and HISS's 7% higher. The following tests are of the same methods in amorphous In–Ga–Zn oxides, and not in this film. At 34 sites r²SCAN's search was repeated with twice the effort and another seed. Of their 50 lowest barriers, 37 stayed within 0.05 eV. The rest moved by a median of 24%, and three several-fold, mostly as the defect began in another form. At the full cutoff and with opposite finite differences, 12 hops' r²SCAN prefactors moved by 0.08 of a decade (root mean square; 20%), but the harmonic approximation itself wasn't tested. Converged again in cells eight times as large, in r²SCAN at the lower cutoff, 61 barriers moved by 0.10 eV (root mean square; 12% of their mean), and most where the defect rearranges the film widely. Nine more had saddles whose filled level lay over r²SCAN's conduction edge or within 0.3 eV of it, and at least four of those ionised. Even with their electrons kept at the defect, the nine fell by 25% on average (17% in HSE06 at those structures), and two by over 75%. ", "lab_check": "Nothing that this method gives for defects in this film has been checked against measurements. Against six measured amorphous oxides with Sn or Mg, HSE06's gaps were on average 31% too narrow, and HISS's and DD-PBE0's 12 and 15% off (root mean squares). What follows is of the same method in oxides of In, Ga and Zn alone. We found no measured barrier or rate that is known to be this defect's, so these values are unchecked. Models of films' anneals and transistors' drift that were built on like calculations have missed their tests against measurements.", "cell": {"atoms": "In40 Ga10 Sn10 O95", "side_Å": 12.74, "film's_density_g/cm³": 6.61}, "site": "cell 2, site 96 (In2Ga), an O that was chosen at random, apart from its cell's others", "charges": [{"charge": "+2", "start": {"vacant_O_site_in_the_perfect_film": {"its_metals_(and_how_many_O_each_has)": "Ga at 1.86 Å (4 O), In at 2.03 Å (5 O), In at 2.07 Å (5 O)", "Bader_charge_e": -1.29, "electron's_potential_energy_over_the_mean_at_O_eV": -0.34}}, "search": "13 relaxations at neighbouring places, 20 NEBs and 22 saddles", "hops": [{"hop": "the vacancy moves", "saddles_on_the_way": 1, "film's_change": {"furthest_move": "O by 2.47 Å", "move_over_0.5_Å": "2 O, 2 Ga and 1 In", "bonds_broken": "2 In–O and 3 Ga–O", "bonds_made": "2 In–O and 2 Ga–O"}, "saddle": {"its_unstable_mode_moves_most": "O", "moving_O's_metals": "Ga at 1.82 Å (5 O), In at 1.98 Å (4 O)", "atoms_within_3.5_Å_of_the_moving_O_xyz": "O 0.00 0.00 0.00; Ga 1.35 1.14 -0.44; In -1.03 -0.36 1.65; O 0.30 1.21 -2.12; O -2.29 -1.17 -1.18; O 1.97 1.48 1.42; Ga -0.98 2.39 -1.65; In -0.71 -2.11 -2.12; O 0.51 -0.75 2.94; O 2.64 -1.29 1.09; Ga 1.62 -2.89 -0.04; O -0.15 -3.32 -0.53; O -2.10 -2.10 1.59; O 1.21 3.12 -0.49; O 3.08 0.95 -1.05; O 2.29 -2.06 -1.56", "imaginary_wavenumber_cm⁻¹": 114}, "end": {"metals_about_the_emptied_site": "InGa2"}, "end_over_the_start_eV": {"r²SCAN": -1.24, "HSE06": -1.14, "DD-PBE0": -1.13, "HISS": -1.08, "HSE06, relaxed": -1.14}, "barrier_eV": {"r²SCAN": 0.67, "HSE06": 0.72, "DD-PBE0": 0.73, "HISS": 0.84, "HSE06, relaxed": 0.69}, "barrier's_range_across_methods": {"eV": 0.17, "percent_of_their_mean": 24}, "zero-point_change_eV": -0.03, "rates": {"100 °C": {"prefactor_THz": 46.0, "log10_of_the_rate_per_second": {"r²SCAN": 4.7, "HSE06": 3.9, "DD-PBE0": 3.8, "HISS": 2.3, "HSE06, relaxed": 4.3}, "range_in_decades": 2.4}, "250 °C": {"prefactor_THz": 42.0, "log10_of_the_rate_per_second": {"r²SCAN": 7.2, "HSE06": 6.7, "DD-PBE0": 6.6, "HISS": 5.5, "HSE06, relaxed": 7.0}, "range_in_decades": 1.7}, "400 °C": {"prefactor_THz": 41.0, "log10_of_the_rate_per_second": {"r²SCAN": 8.6, "HSE06": 8.2, "DD-PBE0": 8.2, "HISS": 7.3, "HSE06, relaxed": 8.4}, "range_in_decades": 1.3}}}, {"hop": "the vacancy moves", "saddles_on_the_way": 2, "at_the_highest": "a rearrangement on the way", "film's_change": {"furthest_move": "O by 1.94 Å", "move_over_0.5_Å": "6 O", "bonds_broken": "5 In–O", "bonds_made": "3 In–O and 1 Sn–O"}, "saddle": {"its_unstable_mode_moves_most": "O", "moving_O's_metals": "In at 2.09 Å (5 O), In at 2.10 Å (6 O)", "atoms_within_3.5_Å_of_the_moving_O_xyz": "O 0.00 0.00 0.00; In 0.16 1.49 -1.46; In 1.69 -0.26 1.22; In -2.30 -1.35 1.16; In -1.32 2.00 1.68; O -0.25 3.03 -0.02; O -1.65 1.16 -2.30; O 1.09 -2.19 1.87; O 2.35 -1.94 -0.46; In 1.05 -2.02 -2.08; O 2.10 1.99 1.56; O -2.33 0.33 2.32; O 2.16 2.32 -1.37", "imaginary_wavenumber_cm⁻¹": 146}, "end": {"metals_about_the_emptied_site": "In3"}, "end_over_the_start_eV": {"r²SCAN": -0.16, "HSE06": 0.02, "DD-PBE0": 0.02, "HISS": 0.19}, "barrier_eV": {"r²SCAN": 0.69, "HSE06": 0.92, "DD-PBE0": 0.93, "HISS": 1.18, "HSE06, relaxed": 0.93}, "barrier's_range_across_methods": {"eV": 0.49, "percent_of_their_mean": 53}, "zero-point_change_eV": -0.07, "rates": {"100 °C": {"prefactor_THz": 80.0, "log10_of_the_rate_per_second": {"r²SCAN": 4.5, "HSE06": 1.5, "DD-PBE0": 1.3, "HISS": -2.1, "HSE06, relaxed": 1.4}, "range_in_decades": 6.6}, "250 °C": {"prefactor_THz": 62.0, "log10_of_the_rate_per_second": {"r²SCAN": 7.1, "HSE06": 4.9, "DD-PBE0": 4.8, "HISS": 2.4, "HSE06, relaxed": 4.9}, "range_in_decades": 4.7}, "400 °C": {"prefactor_THz": 55.0, "log10_of_the_rate_per_second": {"r²SCAN": 8.6, "HSE06": 6.8, "DD-PBE0": 6.8, "HISS": 4.9, "HSE06, relaxed": 6.8}, "range_in_decades": 3.7}}, "notes": ["At the end, relaxing in HSE06 led to another structure, with a move of 0.9 Å, so that has no value."]}, {"hop": "the vacancy moves", "saddles_on_the_way": 2, "film's_change": {"furthest_move": "O by 3.37 Å", "move_over_0.5_Å": "8 O and 1 Ga", "bonds_broken": "5 In–O, 3 Ga–O and 2 Sn–O", "bonds_made": "7 In–O, 1 Ga–O and 2 Sn–O"}, "saddle": {"its_unstable_mode_moves_most": "O", "moving_O's_metals": "Ga at 1.90 Å (4 O), In at 2.14 Å (4 O), Sn at 2.43 Å (6 O)", "atoms_within_3.5_Å_of_the_moving_O_xyz": "O 0.00 0.00 0.00; Ga 0.80 -0.78 -1.54; In -0.91 -1.87 0.49; Sn 1.52 1.88 0.28; O 0.59 2.04 -1.47; Ga -1.18 1.30 -2.07; O 0.15 -2.48 -1.24; O -0.21 2.41 1.39; O 0.02 -1.58 2.34; O -0.34 -0.18 -2.83; O 2.55 -0.34 -1.65; In -2.24 1.70 1.37; O 2.56 0.97 1.70; O -1.94 2.48 -0.82; Sn 2.06 -1.09 2.30; O 2.45 -2.11 0.63", "imaginary_wavenumber_cm⁻¹": 70}, "end": {"metals_about_the_emptied_site": "GaSn2"}, "end_over_the_start_eV": {"r²SCAN": -1.22, "HSE06": -0.79, "DD-PBE0": -0.78, "HISS": -0.46, "HSE06, relaxed": -0.81}, "barrier_eV": {"r²SCAN": 0.99, "HSE06": 1.36, "DD-PBE0": 1.37, "HISS": 1.74, "HSE06, relaxed": 1.34}, "barrier's_range_across_methods": {"eV": 0.75, "percent_of_their_mean": 55}, "zero-point_change_eV": -0.11, "rates": {"100 °C": {"prefactor_THz": 1700.0, "log10_of_the_rate_per_second": {"r²SCAN": 1.8, "HSE06": -3.2, "DD-PBE0": -3.2, "HISS": -8.2, "HSE06, relaxed": -2.9}, "range_in_decades": 10.1}, "250 °C": {"prefactor_THz": 1100.0, "log10_of_the_rate_per_second": {"r²SCAN": 5.5, "HSE06": 1.9, "DD-PBE0": 1.9, "HISS": -1.7, "HSE06, relaxed": 2.1}, "range_in_decades": 7.2}, "400 °C": {"prefactor_THz": 920.0, "log10_of_the_rate_per_second": {"r²SCAN": 7.5, "HSE06": 4.8, "DD-PBE0": 4.7, "HISS": 1.9, "HSE06, relaxed": 4.9}, "range_in_decades": 5.6}}}]}, {"charge": "0", "start": {"vacant_O_site_in_the_perfect_film": {"its_metals_(and_how_many_O_each_has)": "Ga at 1.86 Å (4 O), In at 2.03 Å (5 O), In at 2.07 Å (5 O)", "Bader_charge_e": -1.29, "electron's_potential_energy_over_the_mean_at_O_eV": -0.34}, "trapped_electrons": {"of_the_highest_filled_level": "In with 3 O has 19% (and gains 0.60 e), In with 4 O has 16% (and gains 0.53 e)", "closest_of_those_metals": "In–In at 2.91 Å, against 3.65 in the perfect film"}}, "search": "14 relaxations at neighbouring places, 16 NEBs and 17 saddles", "ionising": "It can give electrons to the conduction band. In r²SCAN the lowest such way found has its top 0.99 eV over the start. That is only an upper bound, and has no rate, since the band lies well over its true edge at this k-point. That way is lower than any hop that was found at this charge, so in r²SCAN it would probably ionise first.", "hops": [{"hop": "the vacancy moves", "saddles_on_the_way": 2, "film's_change": {"furthest_move": "O by 2.67 Å", "move_over_0.5_Å": "1 O, 3 Ga and 1 In", "bonds_broken": "1 In–O and 5 Ga–O", "bonds_made": "2 In–O and 2 Ga–O"}, "saddle": {"its_unstable_mode_moves_most": "O", "moving_O's_metals": "Ga at 1.83 Å (5 O), In at 2.01 Å (3 O)", "atoms_within_3.5_Å_of_the_moving_O_xyz": "O 0.00 0.00 0.00; Ga 1.52 0.91 -0.43; In -1.04 -0.37 1.68; O 0.50 0.90 -2.14; Ga -0.77 2.05 -1.53; O -2.08 -1.45 -1.11; O 2.13 1.25 1.42; In -0.34 -2.20 -2.02; O 0.53 -1.08 2.85; O 1.31 2.86 -0.50; O 2.60 -1.55 1.07; O -1.96 -2.24 1.65; O 2.07 -2.26 -1.60; O -2.50 1.41 -1.98; O 3.25 0.73 -1.04", "imaginary_wavenumber_cm⁻¹": 159}, "end": {"trapped_electrons": {"of_the_highest_filled_level": "In with 3 O has 13% (and gains 0.42 e), In with 5 O has 4% (and gains 0.09 e)", "closest_of_those_metals": "In–In at 3.67 Å, against 4.95 in the perfect film"}, "metals_about_the_emptied_site": "InGa2"}, "end_over_the_start_eV": {"r²SCAN": 0.14, "HSE06": 0.35, "DD-PBE0": 0.42, "HISS": 0.85, "HSE06, relaxed": 0.3}, "barrier_eV": {"r²SCAN": 1.17, "HSE06": 1.24, "DD-PBE0": 1.26, "HISS": 1.45, "HSE06, relaxed": 1.19}, "barrier's_range_across_methods": {"eV": 0.28, "percent_of_their_mean": 22}, "zero-point_change_eV": -0.05, "rates": {"100 °C": {"prefactor_THz": 40.0, "log10_of_the_rate_per_second": {"r²SCAN": -2.2, "HSE06": -3.1, "DD-PBE0": -3.4, "HISS": -5.9, "HSE06, relaxed": -2.5}, "range_in_decades": 3.8}, "250 °C": {"prefactor_THz": 34.0, "log10_of_the_rate_per_second": {"r²SCAN": 2.3, "HSE06": 1.6, "DD-PBE0": 1.4, "HISS": -0.4, "HSE06, relaxed": 2.0}, "range_in_decades": 2.7}, "400 °C": {"prefactor_THz": 31.0, "log10_of_the_rate_per_second": {"r²SCAN": 4.8, "HSE06": 4.2, "DD-PBE0": 4.1, "HISS": 2.7, "HSE06, relaxed": 4.6}, "range_in_decades": 2.1}}, "notes": ["At the end, in r²SCAN, HSE06 and HISS, the highest filled level lies over the conduction edge or within 0.3 eV of it, so in a larger cell the band may take its electrons."]}], "notes": ["The search went on past any minimum in which its electrons stayed on the same two metals, or in the same lone pair of a Sn, Sb or Ge, and counted that as its own site."]}], "note_on_the_runs": "A run of rough relaxations has up to four, with the time of all and the steps of the longest.", "run_times": ["rough r²SCAN relaxations of a search, in our DFT code, 8 runs (154 atoms): 269 to 962 s each on 4 vCPUs (AMD EPYC, Intel Xeon).", "rough r²SCAN bands, with their saddles and descents, in our DFT code, 36 runs (154 atoms): 220 to 4,000 s each on 4 vCPUs (AMD EPYC, Intel Xeon).", "r²SCAN saddle search and single point, in our DFT code, 5 runs (154 atoms): 792 to 1,480 s each on 8 vCPUs (Intel Xeon).", "single points in HSE06, DD-PBE0, HISS, with the search for lower states, in our DFT code, 8 runs (154 atoms): 39 to 62 s each on one H100.", "HSE06 saddle search and single point, in our DFT code, 4 runs (154 atoms): 30 to 60 s each on one H100.", "r²SCAN relaxation and single point, in our DFT code, 4 runs (154 atoms): 217 to 907 s each on 8 vCPUs (AMD EPYC, Intel Xeon).", "HSE06 relaxation and single point, in our DFT code, 4 runs (154 atoms): 24 to 26 s each on one H100.", "the whole cell's rough r²SCAN force constants, by finite differences, in our DFT code, 7 runs (154 atoms): 161 to 197 s each on one H100.", "single points in r²SCAN, HSE06, DD-PBE0, HISS, with the search for lower states, in our DFT code, 3 runs (154 atoms): 43 to 53 s each on one H100."]}